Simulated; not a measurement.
{"material": "Pnma Sb₂S₃(100) on P4₂/mnm MgF₂(100)", "family": "junctions of semiconductors and insulators", "design": {"substrate": "MgF2", "film": "Sb2S3", "fit": 1}, "method": "One abrupt interface between two stoichiometric slabs in vacuum, at 0 K, with the film strained to the substrate. Indices are on the axes of each space group's standard setting. Each crystal was relaxed beforehand in r²SCAN+rVV10 in VASP. The learned potential PET-MAD ranked its faces and endings, and with D3 chose the arrangement, and but for magnetic metals and some other magnets set the film's thinning and inner displacements and each slab's far face, which DFT holds as they are. r²SCAN+rVV10 in our DFT code (PAW, 480 eV, dipole correction) relaxed up to 6 Å on each side of the interface, and the same atoms of each slab alone, for up to three pairs of endings. The values are those of the pair with the highest work of separation less the cost of its two cuts, which is the potential's less what the bare slabs gain in DFT. Band edges are those of the unstrained bulk crystals in HSE06, plus any spin–orbit shift from r²SCAN in VASP, lined up by the atoms' potentials in each slab's middle, and followed to the interface along any field there.", "check_against_measurements": {"summary": "The valence offsets were compared with published measurements on 103 pairs, whatever face was measured, and the conduction offsets on 40, many of them derived from measured gaps. They were 0.91 and 0.93 eV off (root mean square). Half of the valence offsets were within 0.38 eV, but 19 missed by over 1 eV, and the worst by 3.9 eV. Sorted afterwards, those with a face that is said to be made neutral by a partly filled plane, or with a warning of a field, did no better than predicting no change, and those with a gap of over 6 eV were about 1.2 eV off. The work and the dipole are unchecked. About a fifth of the library was added after this comparison: most of its magnets, ordered alloys and semimetals, every crystal of over 24 atoms, and those with Pr, Nd or a noble gas.", "properties": {"valence offset": {"bar": "missed, with a mean error in a change of 0.92 eV, against a bar of 0.35 and 1.76 for predicting no change", "least_change_taken_as_resolved": "0.95 eV"}, "conduction offset": {"bar": "missed, with a mean error in a change of 0.70 eV, against a bar of 0.35 and 1.42 for predicting no change", "least_change_taken_as_resolved": "0.95 eV"}}}, "warnings": ["Nothing tests how far the two crystals would react in time, or whether this interface could be grown. Other faces, endings or oxygen contents can give very different values."], "substrate": {"formula": "MgF2", "space_group": "P4_2/mnm", "lattice_lengths_A": [4.586, 4.586, 3.027], "face": "(100)", "cells_in_the_ending": 1, "outer_planes_before_relaxing": "F, Mg at 0.9 Å, F at 1.8 Å, F at 2.3 Å", "on_the_relaxed_bare_face": "each element's outermost atom lies at a depth of 0.0 Å for F and 1.0 Å for Mg", "hse06_gap_eV": 9.63, "r2scan_rvv10_gap_without_spin_orbit_coupling_eV": 8.14, "spin_orbit_coupling_included": false, "bare_ionisation_energy_eV": 11.62, "bare_electron_affinity_eV": 1.99}, "film": {"formula": "Sb2S3", "space_group": "Pnma", "lattice_lengths_A": [11.443, 3.839, 11.22], "face": "(100)", "cells_in_the_ending": 1, "outer_planes_before_relaxing": "S, SbS at 0.8 Å, SbS at 1.9 Å, SbS at 2.8 Å", "on_the_relaxed_bare_face": "each element's outermost atom lies at a depth of 0.0 Å for S and 0.8 Å for Sb", "note": "The lattice lengths are the unstrained crystal's, and the bare levels the strained film's.", "hse06_gap_eV": 1.78, "r2scan_rvv10_gap_without_spin_orbit_coupling_eV": 1.47, "spin_orbit_coupling_included": true, "bare_ionisation_energy_eV": 5.77, "bare_electron_affinity_eV": 3.98}, "fit": "2 cells of Sb₂S₃(100) on 6 of MgF₂(100), with [010] along [01-2], in 83.3 Å² and 224 atoms; the film is strained by +1.6% and −4.9% in the plane and +2.4% along its normal", "values": {"valence_offset_eV": 5.14, "conduction_offset_eV": -2.71, "work_of_separation_J_per_m2": 0.2, "shortest_distance_across_A": 2.82, "interface_dipole_eV": -0.71, "alignment": "straddling (type I), with the lower conduction edge in Sb₂S₃ and the higher valence edge in Sb₂S₃"}, "standard_errors": {}, "definitions": {"valence_offset_eV": "The film's valence edge less the substrate's.", "conduction_offset_eV": "The film's conduction edge less the substrate's.", "work_of_separation_J_per_m2": "The energy to part the interface into two relaxed slabs, with the film still strained.", "shortest_distance_across_A": "The shortest distance between an atom of the substrate and one of the film.", "interface_dipole_eV": "How far joining raises the film's levels against the substrate's, from where a common vacuum level puts them."}, "search": ["the learned potential PET-MAD, with D3's dispersion, relaxed 32 placings, and has a work of separation of 0.22 J/m² for this one", "MgF₂ ends, before relaxing and in one cell of its face, in F, Mg at 0.9 Å, F at 1.8 Å, F at 2.3 Å", "Sb₂S₃ ends, before relaxing and in one cell of its face, in S, SbS at 0.8 Å, SbS at 1.9 Å, SbS at 2.8 Å"], "other_endings": [], "bonding": "shortest distance across 2.82 Å (S–Mg, the film's atom first); contacts within 1.17 times their covalent radii and 0.7 Å of both atoms' shortest: S–Mg 1.2 per nm² at 2.82 Å", "structure": {"cell_A": [[6.053, 4.586, 0.0], [-6.053, 9.173, 0.0], [0.0, 0.0, 56.0]], "symbols": "F Mg F F Mg F F Mg F F Mg F F Mg F F Mg F F Mg F F Mg F F Mg F F Mg F F Mg F F Mg F F Mg F F Mg F F Mg F F Mg F F Mg F F Mg F F Mg F F Mg F F Mg F F Mg F F Mg F F Mg F F Mg F F Mg F F Mg F F Mg F F Mg F F Mg F F Mg F F Mg F F Mg F F Mg F F Mg F F Mg F F Mg F F Mg F F Mg F F Mg F F Mg F F Mg F F Mg F F Mg F F Mg F F Mg F F Mg F F Mg F S Sb S S Sb Sb S S Sb S S Sb S S Sb Sb S S Sb S S Sb S S Sb Sb S S Sb S S Sb S S Sb Sb S S Sb S S Sb S S Sb Sb S S Sb S S Sb S S Sb Sb S S Sb S S Sb S S Sb Sb S S Sb S S Sb S S Sb Sb S S Sb S", "substrate_atoms": 144, "positions_from_the_learned_potential_A": [[-3.03, 6.22, 6.76], [-1.51, 6.82, 7.75], [-3.03, 7.89, 8.59], [-1.51, 5.54, 9.21], [-3.03, 4.59, 10.08], [-1.51, 8.25, 10.97], [-3.03, 5.96, 11.49], [-1.51, 6.88, 12.39], [-3.03, 7.78, 13.3], [-1.51, 5.49, 13.78], [-3.03, 4.59, 14.69], [-1.51, 8.27, 15.59], [-3.03, 5.97, 16.08], [-1.51, 6.88, 16.98], [-3.03, 7.78, 17.89], [-1.51, 5.49, 18.37], [-3.03, 4.59, 19.27], [-1.5, 8.26, 20.16], [-3.03, 5.95, 20.7], [-1.51, 6.9, 21.56], [-3.0, 7.86, 22.42], [-1.53, 5.62, 23.06], [3.03, 9.14, 23.92], [-1.48, 8.5, 24.91], [-3.03, 10.81, 6.76], [-1.51, 11.41, 7.75], [3.03, 3.31, 8.59], [-1.51, 10.13, 9.21], [-3.03, 9.18, 10.08], [4.54, 3.66, 10.97], [-3.03, 10.55, 11.49], [-1.51, 11.47, 12.39], [3.03, 3.2, 13.3], [-1.51, 10.08, 13.78], [-3.03, 9.17, 14.69], [4.54, 3.68, 15.59], [-3.03, 10.56, 16.08], [-1.51, 11.47, 16.98], [3.03, 3.2, 17.89], [-1.51, 10.08, 18.37], [-3.03, 9.17, 19.27], [4.53, 3.66, 20.17], [-3.03, 10.51, 20.72], [-1.51, 11.46, 21.58], [2.99, 3.24, 22.41], [-1.5, 10.19, 23.08], [-3.01, 9.1, 23.92], [4.44, 3.71, 24.69], [-0.0, 1.64, 6.76], [1.51, 2.24, 7.75], [-0.0, 3.31, 8.59], [-4.54, 10.13, 9.21], [-0.0, 0.0, 10.08], [1.51, 3.66, 10.97], [0.0, 1.37, 11.49], [1.51, 2.29, 12.39], [-0.0, 3.2, 13.3], [-4.54, 10.08, 13.78], [0.0, 0.0, 14.69], [1.51, 3.68, 15.59], [0.0, 1.39, 16.08], [1.51, 2.29, 16.98], [-0.0, 3.2, 17.89], [-4.54, 10.08, 18.37], [0.0, 0.0, 19.27], [1.5, 3.66, 20.19], [-0.01, 1.34, 20.73], [1.5, 2.26, 21.6], [0.01, 3.24, 22.5], [-4.54, 10.21, 23.18], [0.01, 13.63, 23.99], [1.5, 4.13, 24.95], [-0.0, 6.22, 6.76], [1.51, 6.82, 7.75], [-0.0, 7.89, 8.59], [1.51, 5.54, 9.21], [-0.0, 4.59, 10.08], [1.51, 8.25, 10.97], [0.0, 5.96, 11.49], [1.51, 6.88, 12.39], [0.0, 7.78, 13.3], [1.51, 5.49, 13.78], [-0.0, 4.59, 14.69], [1.51, 8.27, 15.59], [0.0, 5.97, 16.08], [1.51, 6.88, 16.98], [0.0, 7.78, 17.89], [1.51, 5.49, 18.37], [-0.0, 4.59, 19.27], [1.52, 8.26, 20.17], [0.0, 5.96, 20.69], [1.51, 6.91, 21.56], [0.01, 7.83, 22.48], [1.5, 5.6, 23.01], [-0.02, 4.6, 23.87], [1.54, 8.52, 24.92], [-0.0, 10.81, 6.76], [1.51, 11.41, 7.75], [-0.0, 12.48, 8.59], [1.51, 10.13, 9.21], [-0.0, 9.18, 10.08], [-4.54, 8.25, 10.97], [0.0, 10.55, 11.49], [-4.54, 6.88, 12.39], [0.0, 12.37, 13.3], [1.51, 10.08, 13.78], [-0.0, 9.17, 14.69], [-4.54, 8.27, 15.59], [0.0, 10.56, 16.08], [-4.54, 6.88, 16.98], [0.0, 12.37, 17.89], [1.51, 10.08, 18.37], [-0.0, 9.17, 19.27], [-4.54, 8.25, 20.17], [0.01, 10.53, 20.71], [-4.54, 6.9, 21.59], [-0.01, 12.45, 22.42], [1.52, 10.18, 23.07], [0.02, 9.14, 23.93], [-4.48, 8.19, 24.7], [3.03, 6.22, 6.76], [4.54, 6.82, 7.75], [3.03, 7.89, 8.59], [4.54, 5.54, 9.21], [3.03, 4.59, 10.08], [-1.51, 3.66, 10.97], [3.03, 5.96, 11.49], [-1.51, 2.29, 12.39], [3.03, 7.78, 13.3], [4.54, 5.49, 13.78], [3.03, 4.59, 14.69], [-1.51, 3.68, 15.59], [3.03, 5.97, 16.08], [-1.51, 2.29, 16.98], [3.03, 7.78, 17.89], [4.54, 5.49, 18.37], [3.03, 4.59, 19.27], [-1.51, 3.67, 20.19], [3.04, 5.95, 20.71], [-1.51, 2.29, 21.6], [3.03, 7.82, 22.49], [4.55, 5.63, 23.14], [3.01, 4.55, 23.79], [-1.49, 3.99, 24.95], [1.45, 8.23, 49.24], [1.99, 10.7, 48.49], [-1.44, 2.41, 48.5], [-0.58, 11.01, 47.28], [2.4, 6.76, 47.32], [5.8, 4.76, 46.39], [-3.48, 5.34, 46.24], [3.46, 4.7, 45.35], [0.05, 10.14, 45.06], [0.53, 12.72, 44.35], [2.07, 6.99, 43.34], [4.6, 6.74, 42.66], [2.02, 10.41, 42.42], [4.1, 4.15, 41.48], [1.27, 8.27, 41.28], [-5.29, 8.03, 40.59], [4.0, 7.55, 40.39], [0.02, 10.47, 39.46], [3.49, 4.96, 39.21], [-0.02, 0.13, 38.53], [1.48, 8.16, 37.46], [1.96, 10.71, 36.81], [-1.5, 2.45, 36.56], [-0.55, 11.0, 35.62], [2.28, 6.87, 35.41], [5.81, 4.83, 34.73], [-3.48, 5.31, 34.54], [3.53, 4.68, 33.59], [0.05, 10.19, 33.35], [0.54, 12.73, 32.67], [2.06, 7.07, 31.69], [4.56, 6.73, 30.96], [1.92, 10.52, 30.64], [4.03, 4.17, 29.75], [1.24, 8.1, 29.59], [0.95, 12.28, 28.92], [3.92, 7.5, 28.68], [0.03, 10.44, 27.53], [3.56, 5.04, 27.52], [-0.06, 0.38, 26.82], [-1.58, 5.93, 49.24], [-1.04, 8.4, 48.49], [1.59, 4.7, 48.5], [-3.61, 8.72, 47.28], [-0.63, 4.47, 47.32], [2.77, 2.47, 46.39], [-0.45, 7.64, 46.24], [0.43, 2.41, 45.35], [-2.97, 7.84, 45.06], [-2.5, 10.42, 44.35], [-0.96, 4.7, 43.34], [1.57, 4.44, 42.66], [-1.0, 8.11, 42.42], [1.07, 1.86, 41.48], [-1.75, 5.98, 41.28], [-2.26, 10.32, 40.59], [0.97, 5.25, 40.39], [-3.01, 8.17, 39.46], [0.46, 2.67, 39.21], [3.01, 2.43, 38.53], [-1.55, 5.87, 37.46], [-1.06, 8.42, 36.81], [1.53, 4.74, 36.56], [-3.58, 8.71, 35.62], [-0.74, 4.58, 35.41], [2.78, 2.54, 34.73], [-0.46, 7.61, 34.54], [0.5, 2.39, 33.59], [-2.98, 7.9, 33.35], [-2.49, 10.44, 32.67], [-1.04, 4.65, 31.64], [1.56, 4.39, 30.94], [-1.06, 8.06, 30.71], [1.05, 2.01, 29.78], [-1.75, 5.94, 29.58], [-2.21, 10.2, 28.73], [0.9, 5.45, 28.8], [-2.98, 8.03, 27.65], [0.53, 2.72, 27.46], [2.95, 2.32, 26.79]], "relaxed_positions_A": [[-3.03, 6.22, 6.76], [-1.51, 6.82, 7.75], [-3.03, 7.89, 8.59], [-1.51, 5.54, 9.21], [-3.03, 4.59, 10.08], [-1.51, 8.25, 10.97], [-3.03, 5.96, 11.49], [-1.51, 6.88, 12.39], [-3.03, 7.78, 13.3], [-1.51, 5.49, 13.78], [-3.03, 4.59, 14.69], [-1.51, 8.27, 15.59], [-3.03, 5.97, 16.08], [-1.51, 6.88, 16.98], [-3.03, 7.78, 17.89], [-1.51, 5.49, 18.37], [-3.03, 4.59, 19.27], [-1.5, 8.25, 20.15], [-3.03, 5.95, 20.7], [-1.51, 6.91, 21.58], [-3.0, 7.88, 22.4], [-1.53, 5.62, 23.07], [3.02, 9.14, 23.93], [-1.47, 8.45, 24.87], [-3.03, 10.81, 6.76], [-1.51, 11.41, 7.75], [3.03, 3.31, 8.59], [-1.51, 10.13, 9.21], [-3.03, 9.18, 10.08], [4.54, 3.66, 10.97], [-3.03, 10.55, 11.49], [-1.51, 11.47, 12.39], [3.03, 3.2, 13.3], [-1.51, 10.08, 13.78], [-3.03, 9.17, 14.69], [4.54, 3.68, 15.59], [-3.03, 10.56, 16.08], [-1.51, 11.47, 16.98], [3.03, 3.2, 17.89], [-1.51, 10.08, 18.37], [-3.03, 9.17, 19.27], [4.53, 3.65, 20.16], [-3.03, 10.51, 20.72], [-1.51, 11.47, 21.6], [2.98, 3.26, 22.39], [-1.5, 10.19, 23.09], [-3.0, 9.1, 23.94], [4.45, 3.65, 24.64], [-0.0, 1.64, 6.76], [1.51, 2.24, 7.75], [-0.0, 3.31, 8.59], [-4.54, 10.13, 9.21], [-0.0, 0.0, 10.08], [1.51, 3.66, 10.97], [0.0, 1.37, 11.49], [1.51, 2.29, 12.39], [0.0, 3.2, 13.3], [-4.54, 10.08, 13.78], [0.0, 0.0, 14.69], [1.51, 3.68, 15.59], [0.0, 1.39, 16.08], [1.51, 2.29, 16.98], [0.0, 3.2, 17.89], [-4.54, 10.08, 18.37], [0.0, 0.0, 19.27], [1.5, 3.65, 20.17], [-0.01, 1.35, 20.73], [1.5, 2.26, 21.61], [0.0, 3.25, 22.48], [-4.55, 10.21, 23.19], [0.01, 13.62, 24.01], [1.49, 4.1, 24.93], [-0.0, 6.22, 6.76], [1.51, 6.82, 7.75], [-0.0, 7.89, 8.59], [1.51, 5.54, 9.21], [-0.0, 4.59, 10.08], [1.51, 8.25, 10.97], [0.0, 5.96, 11.49], [1.51, 6.88, 12.39], [0.0, 7.78, 13.3], [1.51, 5.49, 13.78], [0.0, 4.59, 14.69], [1.51, 8.27, 15.59], [0.0, 5.97, 16.08], [1.51, 6.88, 16.98], [0.0, 7.78, 17.89], [1.51, 5.49, 18.37], [0.0, 4.59, 19.27], [1.52, 8.25, 20.16], [0.0, 5.96, 20.69], [1.51, 6.91, 21.57], [0.01, 7.85, 22.46], [1.5, 5.61, 23.02], [-0.02, 4.6, 23.88], [1.54, 8.48, 24.89], [-0.0, 10.81, 6.76], [1.51, 11.41, 7.75], [-0.0, 12.48, 8.59], [1.51, 10.13, 9.21], [-0.0, 9.18, 10.08], [-4.54, 8.25, 10.97], [0.0, 10.55, 11.49], [-4.54, 6.88, 12.39], [0.0, 12.37, 13.3], [1.51, 10.08, 13.78], [0.0, 9.17, 14.69], [-4.54, 8.27, 15.59], [0.0, 10.56, 16.08], [-4.54, 6.88, 16.98], [0.0, 12.37, 17.89], [1.51, 10.08, 18.37], [0.0, 9.17, 19.27], [-4.54, 8.25, 20.15], [0.01, 10.53, 20.71], [-4.54, 6.91, 21.6], [-0.01, 12.47, 22.41], [1.52, 10.19, 23.08], [0.02, 9.15, 23.94], [-4.48, 8.16, 24.67], [3.03, 6.22, 6.76], [4.54, 6.82, 7.75], [3.03, 7.89, 8.59], [4.54, 5.54, 9.21], [3.03, 4.59, 10.08], [-1.51, 3.66, 10.97], [3.03, 5.96, 11.49], [-1.51, 2.29, 12.39], [3.03, 7.78, 13.3], [4.54, 5.49, 13.78], [3.03, 4.59, 14.69], [-1.51, 3.68, 15.59], [3.03, 5.97, 16.08], [-1.51, 2.29, 16.98], [3.03, 7.78, 17.89], [4.54, 5.49, 18.37], [3.03, 4.59, 19.27], [-1.51, 3.66, 20.18], [3.04, 5.95, 20.72], [-1.51, 2.3, 21.62], [3.03, 7.84, 22.48], [4.54, 5.64, 23.16], [3.0, 4.54, 23.81], [-1.5, 3.98, 24.93], [1.42, 8.26, 49.22], [1.96, 10.73, 48.48], [-1.47, 2.44, 48.49], [-0.61, 11.04, 47.26], [2.37, 6.79, 47.3], [5.77, 4.79, 46.38], [-3.5, 5.37, 46.23], [3.43, 4.73, 45.34], [0.02, 10.17, 45.05], [0.5, 12.75, 44.34], [2.04, 7.02, 43.32], [4.57, 6.77, 42.65], [1.99, 10.44, 42.4], [4.07, 4.18, 41.47], [1.24, 8.3, 41.27], [-5.31, 8.06, 40.58], [3.97, 7.58, 40.38], [-0.01, 10.5, 39.45], [3.46, 4.99, 39.2], [-0.05, 0.16, 38.52], [1.45, 8.19, 37.45], [1.93, 10.74, 36.8], [-1.53, 2.48, 36.55], [-0.58, 11.03, 35.61], [2.25, 6.9, 35.4], [5.78, 4.86, 34.72], [-3.51, 5.34, 34.53], [3.5, 4.71, 33.58], [0.02, 10.22, 33.34], [0.51, 12.76, 32.66], [2.05, 7.06, 31.66], [4.57, 6.72, 30.96], [1.89, 10.49, 30.62], [4.05, 4.15, 29.72], [1.23, 8.14, 29.59], [0.95, 12.31, 28.82], [3.94, 7.48, 28.66], [0.07, 10.42, 27.47], [3.55, 5.06, 27.52], [-0.06, 0.35, 26.78], [-1.61, 5.96, 49.22], [-1.07, 8.43, 48.48], [1.56, 4.73, 48.49], [-3.64, 8.75, 47.26], [-0.66, 4.5, 47.3], [2.75, 2.5, 46.38], [-0.48, 7.67, 46.23], [0.4, 2.44, 45.34], [-3.0, 7.87, 45.05], [-2.53, 10.45, 44.34], [-0.99, 4.73, 43.32], [1.54, 4.47, 42.65], [-1.03, 8.14, 42.4], [1.04, 1.89, 41.47], [-1.78, 6.01, 41.27], [-2.29, 10.35, 40.58], [0.95, 5.28, 40.38], [-3.03, 8.2, 39.45], [0.44, 2.7, 39.2], [2.98, 2.45, 38.52], [-1.58, 5.9, 37.45], [-1.09, 8.45, 36.8], [1.5, 4.77, 36.55], [-3.61, 8.74, 35.61], [-0.77, 4.61, 35.4], [2.75, 2.57, 34.72], [-0.49, 7.64, 34.53], [0.47, 2.42, 33.58], [-3.0, 7.93, 33.34], [-2.52, 10.46, 32.66], [-1.05, 4.64, 31.61], [1.57, 4.37, 30.91], [-1.08, 8.05, 30.7], [1.07, 1.97, 29.77], [-1.77, 5.93, 29.58], [-2.18, 10.2, 28.68], [0.9, 5.39, 28.76], [-2.95, 8.02, 27.59], [0.56, 2.7, 27.46], [2.97, 2.31, 26.75]], "largest_force_eV_per_A": 0.049}, "run_times": ["structure search with the learned potential PET-MAD and D3 (224 atoms): 652 s on 16 vCPUs (AMD EPYC).", "r²SCAN+rVV10 potentials and edges of a bulk crystal in our DFT code, 2 runs (6 to 20 atoms): 3 to 6 s each on 16 vCPUs (AMD EPYC).", "HSE06 band edges of a bulk crystal in our DFT code, 2 runs (6 to 20 atoms): 5 to 18 s each on 16 vCPUs (AMD EPYC, Intel Xeon).", "r²SCAN+rVV10 relaxation of a slab in our DFT code, 3 runs (80 to 224 atoms): 46 to 552 s each on 16 vCPUs (AMD EPYC, Intel Xeon).", "r²SCAN+rVV10 single point of a slab in our DFT code, 3 runs (80 to 224 atoms): 57 to 286 s each on 16 vCPUs (AMD EPYC)."]}